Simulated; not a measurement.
{"formula": "Ag2GeTeO6", "space_group": "P-31c", "property": "band gap", "method": {"name": "HSE06, without phonons or spin–orbit coupling, but for the values that name the coupling", "program": "dft", "known_error": "In our tests on 80 compounds of Cu or Ag, HSE06 missed the measured gap by 0.35 eV on average, and was usually too narrow."}, "notes": ["The change that spin–orbit coupling makes to the gap is from HSE06 made self-consistent with it."], "values": {"band_gap_eV": 1.75, "gap_type": "direct", "valence_top_at": "Γ", "conduction_bottom_at": "Γ", "least_direct_gap_eV": 1.75, "band_gap_with_spin_orbit_eV": 1.72, "least_direct_gap_with_spin_orbit_eV": 1.72}, "structure": {"cell": {"a": 5.117, "c": 11.317}, "sites": [["Ag", "4f", "1/3", "2/3", 0.535], ["Ge", "2c", "1/3", "2/3", 0.25], ["Te", "2a", 0, 0, 0.25], ["O", "12i", 0.0539, 0.3393, 0.1545]], "relaxed_in": "r²SCAN", "starting_structure": "a guess, made by putting other elements into another crystal's structure, and relaxing or resizing it with learned potentials"}, "ground_state": {"method": "r²SCAN", "program": "dft", "energy_above_hull_meV_per_atom": 0, "band_gap_eV": 0.6, "band_gap_with_spin_orbit_eV": 0.57, "magnetic_order": "none"}, "run_times": {"this_property": ["HSE06 single point with band energies (20 atoms, 75 k-points, bands at 4 k-points): 44 s on 16 vCPUs (AMD EPYC).", "HSE06 single point (20 atoms, 32 k-points): 17 s on 16 vCPUs (AMD EPYC).", "HSE06+SOC single point (20 atoms, 32 k-points): 2.0 min on 16 vCPUs (AMD EPYC).", "Together these used 48 vCPU-minutes."]}}